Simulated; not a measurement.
{"formula": "VNi15In4", "space_group": "P4/mmm", "property": "Bader charges", "method": {"name": "r²SCAN, with Bader's analysis of the density", "program": "our DFT code", "known_error": "In our tests on over 100 crystals, our DFT code's and VASP's mean charges of an element differed by 0.01 e in the median, and by about 0.3 e at most, in perchlorates, where our DFT code's match a calculation with all the electrons."}, "notes": ["Sites are numbered by element in the order of the structure's list, and are given only where an element's atoms differ by 0.05 e or more.", "A Bader charge is not an oxidation state: in a salt it's usually smaller, and in an alloy it also counts how the atoms share the space.", "Our own script averages the atoms' charges, and gives any maximum of the density on a bond between two like atoms of a non-metal or metalloid to those atoms.", "Electrons between the atoms, as in an electride, count as an atom's unless the density has a maximum there."], "caution": "The crystal's structure or ground state is in some doubt; see the notes after the results.", "values": {"mean_charges_e": {"V": 1.16, "Ni": -0.22, "In": 0.54}, "charges_of_unlike_sites_e": {"Ni1": -0.3, "Ni2": -0.18, "Ni3": -0.2, "Ni4": -0.19, "Ni5": -0.3, "Ni6": -0.18}, "mean_basin_volumes_Å3": {"V": 9.2, "Ni": 12.0, "In": 14.0}}, "structure": {"cell": {"a": 3.663, "c": 18.269}, "sites": [["V", "1a", 0, 0, 0], ["Ni", "1c", 0.5, 0.5, 0], ["Ni", "2e", 0, 0.5, 0.5], ["Ni", "2h", 0.5, 0.5, 0.193], ["Ni", "2h", 0.5, 0.5, 0.3972], ["Ni", "4i", 0, 0.5, 0.0889], ["Ni", "4i", 0, 0.5, 0.2955], ["In", "2g", 0, 0, 0.1935], ["In", "2g", 0, 0, 0.3976]], "relaxed_in": "r²SCAN", "starting_structure": "a guess, made by putting other elements into a known structure and scaling its cell"}, "ground_state": {"method": "r²SCAN", "program": "our DFT code", "energy_above_hull_meV_per_atom": 45, "magnetic_order": "ferromagnetic", "kind_of_order_is_decided_in_this_method": false}, "notes_on_the_results": {"notes": ["The remaining notes are on the crystal's structure and ground state.", "The magnetic order is undecided, since the lowest states are too close to rank with confidence. DFT often gives a metal weak moments that the real one lacks, so this one's may not be real."]}, "run_times": {"this_property": ["Our DFT code, r²SCAN single point with Bader charges (20 atoms, 900 k-points, spin-polarised): 4.9 min on 16 vCPUs (Intel Xeon)."]}}